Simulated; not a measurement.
{"formula": "CaGaB3O7", "space_group": "Cmme", "property": "Bader charges", "method": {"name": "r²SCAN, with Bader's analysis of the density", "program": "our DFT code", "known_error": "In our tests on over 100 crystals, our DFT code's and VASP's mean charges of an element differed by 0.01 e in the median, and by about 0.3 e at most, in perchlorates, where our DFT code's match a calculation with all the electrons."}, "notes": ["Sites are numbered by element in the order of the structure's list, and are given only where an element's atoms differ by 0.05 e or more.", "A Bader charge is not an oxidation state: in a salt it's usually smaller, and in an alloy it also counts how the atoms share the space.", "Our own script averages the atoms' charges, and gives any maximum of the density on a bond between two like atoms of a non-metal or metalloid to those atoms.", "The remaining notes are on the crystal's structure and ground state.", "The gap in r²SCAN is typically 20 to 30% too narrow, by our tests."], "structure": {"cell": {"a": 7.968, "b": 11.806, "c": 4.464}, "sites": [["Ca", "4e", 0.25, 0.25, 0], ["Ga", "4c", 0, 0, 0], ["B", "4b", 0.25, 0, 0.5], ["B", "8m", 0, 0.1379, 0.4599], ["O", "4g", 0, 0.25, 0.3296], ["O", "8m", 0, 0.1356, 0.7735], ["O", "16o", 0.1478, 0.0748, 0.3085]], "relaxed_in": "r²SCAN", "starting_structure": "a guess, made by putting other elements into another crystal's structure, and relaxing or resizing it with learned potentials"}, "values": {"mean_charges_e": {"Ca": 1.68, "Ga": 2.02, "B": 2.43, "O": -1.57}, "charges_of_unlike_sites_e": {"O1": -1.64, "O2": -1.53, "O3": -1.57}, "mean_basin_volumes_Å3": {"Ca": 12.1, "Ga": 7.0, "B": 1.2, "O": 11.8}}, "ground_state": {"method": "r²SCAN", "program": "our DFT code", "energy_above_hull_meV_per_atom": 4, "magnetic_order": "none"}, "run_times": {"this_property": ["Our DFT code, r²SCAN single point with Bader charges (24 atoms, 224 k-points): 25 s on 16 vCPUs (AMD EPYC)."]}}